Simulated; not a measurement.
{"material": "Pnma TiB(101) on Fm-3m Mg₂Ge(111)", "family": "metals on semiconductors and insulators", "design": {"substrate": "Mg2Ge", "film": "TiB", "fit": 1}, "method": "One abrupt interface between two stoichiometric slabs in vacuum, at 0 K, with the film strained to the substrate. Indices are on the axes of each space group's standard setting. Each crystal was relaxed beforehand in r²SCAN+rVV10 in VASP. The learned potential PET-MAD ranked its faces and endings, and with D3 chose the arrangement, and but for magnetic metals and some other magnets set the film's thinning and inner displacements and each slab's far face, which DFT holds as they are. r²SCAN+rVV10 in our DFT code (PAW, 480 eV, dipole correction) relaxed up to 6 Å on each side of the interface, and the same atoms of each slab alone, for up to three pairs of endings. The values are those of the pair with the highest work of separation less the cost of its two cuts, which is the potential's less what the bare slabs gain in DFT. Band edges are those of the unstrained bulk crystals in HSE06, plus any spin–orbit shift from r²SCAN in VASP, lined up by the atoms' potentials in each slab's middle, and followed to the interface along any field there.", "check_against_measurements": {"summary": "The barriers were compared with published measurements on 249 pairs, whatever face was measured and with a pair's two barriers related by its measured gap, and were 0.45 eV off for electrons and 0.53 for holes (root mean square), with the largest misses on wide gaps. Their differences between two substrates under one metal beat predicting none, though for electrons only narrowly without the gaps of over 5 eV, but those between two metals on one substrate didn't: they were 0.44 eV off against 0.38, though 70% of those measured at 0.2 eV or more had the right sign. The works were compared with those of 62 pairs, mostly from liquid drops on ceramics or glass and then raised by 28% (the median by which the solid metals' calculated surface energies exceed their liquids' measured surface tensions), and were 0.76 J/m² too high on average, most of all on nitrides, SiC and diamond, and their differences were worse than predicting none (1.04 against 0.54 J/m²). The dipole is unchecked. Where two metals' barriers were calculated to differ by 0.65 eV or more, the measured difference was typically a third of that, so a ranking of metals is the calculation's, and may not hold in real contacts. The 25 electron barriers that were calculated at 0.6 eV or less, with 1.5 eV or more for holes, were 0.5 eV too low on average. About a fifth of the library was added after this comparison: most of its magnets, ordered alloys and semimetals, every crystal of over 24 atoms, and those with Pr, Nd or a noble gas. Eleven electron barriers with those metals, seven of them Cr's, were then 0.77 eV off, or 0.43 without Cr on BN, which was 2.2 eV too low. Three more were stopped unfinished.", "properties": {"electron barrier": {"bar": "missed, with an error in a change of substrate of 0.63 eV, against a bar of 0.40 and 1.31 for predicting no change", "least_change_taken_as_resolved": "0.65 eV"}, "hole barrier": {"bar": "missed, with an error in a change of substrate of 0.80 eV, against a bar of 0.40 and 1.71 for predicting no change", "least_change_taken_as_resolved": "0.8 eV"}}, "failed": {"a barrier's change between two metals on one substrate": "an error of 0.44 eV, against a bar of 0.40 and 0.38 for predicting no change", "work of separation": "an error in a change of 1.04 J/m², against a bar of 0.45 and 0.54 for predicting no change"}}, "known_limit": "Against measurements of liquid metals on crystals with a gap, this method's works of separation did worse than predicting no change. They are those of ideal, clean faces, and can be many times the measured ones, above all on diamond, SiC and nitrides. Our DFT code often warns that a k-mesh, which is shifted off Γ, lacks the crystal's symmetry. For 107 bulk crystals with that warning, the HSE06 gaps were within 0.1 eV of VASP's. Its effect on the slabs is untested.", "warnings": ["Nothing tests how far the two crystals would react in time, or whether this interface could be grown. Other faces, endings or oxygen contents can give very different values."], "caution": "Some of these results are doubtful; see the notes after them.", "substrate": {"formula": "Mg2Ge", "space_group": "Fm-3m", "lattice_lengths_A": [6.343, 6.343, 6.343], "face": "(111)", "cells_in_the_ending": 1, "outer_planes_before_relaxing": "Mg, Ge at 0.9 Å, Mg at 1.8 Å", "on_the_relaxed_bare_face": "each element's outermost atom lies at a depth of 0.0 Å for Mg and 0.7 Å for Ge", "hse06_gap_eV": 0.42, "r2scan_rvv10_gap_without_spin_orbit_coupling_eV": 0.39, "spin_orbit_coupling_included": true, "bare_ionisation_energy_eV": 3.33, "bare_electron_affinity_eV": 2.9}, "film": {"formula": "TiB", "space_group": "Pnma", "lattice_lengths_A": [6.101, 3.047, 4.554], "face": "(101)", "cells_in_the_ending": 1, "outer_planes_before_relaxing": "Ti, Ti at 0.4 Å, TiB at 1.4 Å, B at 1.8 Å", "on_the_relaxed_bare_face": "each element's outermost atom lies at a depth of 0.0 Å for Ti and 1.5 Å for B", "note": "The lattice lengths are the unstrained crystal's, and the bare levels the strained film's.", "bare_work_function_eV": 3.92}, "fit": "3 cells of TiB(101) on 4 of Mg₂Ge(111), with [10-1] along [1-21], in 69.7 Å² and 180 atoms; the film is strained by +2.0% and −1.9% in the plane and +0.1% along its normal", "values": {"electron_barrier_eV": -0.1, "hole_barrier_eV": 0.52, "work_of_separation_J_per_m2": 2.26, "shortest_distance_across_A": 2.23, "interface_dipole_eV": 1.12}, "standard_errors": {"work_of_separation_J_per_m2": 0.02, "electron_barrier_eV": 0.2, "hole_barrier_eV": 0.2, "interface_dipole_eV": 0.41, "shortest_distance_across_A": 0.05}, "definitions": {"electron_barrier_eV": "The substrate's conduction edge less the Fermi level.", "hole_barrier_eV": "The Fermi level less the substrate's valence edge.", "work_of_separation_J_per_m2": "The energy to part the interface into two relaxed slabs, with the film still strained.", "shortest_distance_across_A": "The shortest distance between an atom of the substrate and one of the film.", "interface_dipole_eV": "How far joining raises the film's levels against the substrate's, from where a common vacuum level puts them.", "standard_errors": "Rough allowances for tied endings, a field in a slab, charge in r²SCAN's bands or a semimetal's gap on the k-mesh. They aren't statistical, and leave out the method's own error."}, "search": ["the learned potential PET-MAD, with D3's dispersion, relaxed 48 placings of 3 pairs of endings, and has a work of separation of 2.50 J/m² for this one", "Mg₂Ge ends, before relaxing and in one cell of its face, in Mg, Ge at 0.9 Å, Mg at 1.8 Å", "TiB ends, before relaxing and in one cell of its face, in Ti, Ti at 0.4 Å, TiB at 1.4 Å, B at 1.8 Å"], "other_endings": ["in the same DFT with TiB ending in Ti, TiB at 1.0 Å, B at 1.4 Å, B₂ at 2.0 Å, which ranks 0.14 J/m² behind: electron barrier −0.03 eV, hole barrier 0.45 eV, dipole +0.41 eV and work of separation 2.30 J/m², with a bare work function of 3.29 eV for TiB and B–Mg nearest across (its joined cell's furthest atom, of Mg, moved 1.65 Å; less sure, for charge in r²SCAN's own bands, a negative barrier and a rearranged joined cell)", "in the same DFT with TiB ending in TiB, B at 0.5 Å, B₂ at 1.1 Å, Ti at 1.5 Å, which ranks 0.41 J/m² behind: electron barrier 0.40 eV, hole barrier 0.02 eV, dipole +0.83 eV and work of separation 1.86 J/m², with a bare work function of 4.13 eV for TiB and B–Mg nearest across (its joined cell's furthest atom, of Mg, moved 0.69 Å; less sure, for charge in r²SCAN's own bands)", "another pair of endings ties with the first, in this ranking or in the potential's alone, so its values could have come first"], "bonding": "shortest distance across 2.23 Å (B–Ge, the film's atom first); contacts within 1.17 times their covalent radii and 0.7 Å of both atoms' shortest: B–Ge 1.4 per nm² at 2.23 Å, B–Mg 2.9 per nm² at 2.59–2.61 Å, Ti–Ge 18.7 per nm² at 2.60–3.12 Å, Ti–Mg 28.7 per nm² at 2.72–3.50 Å", "structure": {"cell_A": [[0.0, 7.768, 0.0], [-8.97, 0.0, 0.0], [0.0, 0.0, 51.2]], "symbols": "Mg Ge Mg Mg Ge Mg Mg Ge Mg Mg Ge Mg Mg Ge Mg Mg Ge Mg Mg Ge Mg Mg Ge Mg Mg Ge Mg Mg Ge Mg Mg Ge Mg Mg Ge Mg Mg Ge Mg Mg Ge Mg Mg Ge Mg Mg Ge Mg Mg Ge Mg Mg Ge Mg Mg Ge Mg Mg Ge Mg Mg Ge Mg Mg Ge Mg Mg Ge Mg Mg Ge Mg Mg Ge Mg Mg Ge Mg Mg Ge Mg Mg Ge Mg Ti B B B B Ti Ti Ti Ti B B B B Ti Ti Ti Ti B B B B Ti Ti Ti Ti B B B B Ti Ti Ti Ti B B B B Ti Ti Ti Ti B B B B Ti Ti Ti Ti B B B B Ti Ti Ti Ti B B B B Ti Ti Ti Ti B B B B Ti Ti Ti Ti B B B B Ti Ti Ti Ti B B B B Ti Ti Ti Ti B B B B Ti Ti Ti", "substrate_atoms": 84, "positions_from_the_learned_potential_A": [[-4.49, 2.59, 6.52], [-4.49, 7.77, 7.22], [-2.24, 1.3, 8.22], [-4.48, 7.77, 10.02], [-2.24, 1.29, 10.96], [-4.48, 2.59, 11.86], [-2.24, 1.29, 13.69], [-4.48, 2.59, 14.61], [-4.48, -0.0, 15.52], [-4.48, 2.59, 17.35], [-4.48, -0.0, 18.27], [-2.24, 1.29, 19.18], [-4.48, -0.0, 21.01], [-2.24, 1.29, 21.93], [-4.48, 2.59, 22.85], [-2.24, 1.29, 24.68], [-4.49, 2.56, 25.62], [-4.47, 7.73, 26.54], [-4.39, 3.46, 28.15], [-4.61, 7.72, 29.29], [-2.55, 1.38, 28.63], [-6.73, 6.47, 6.52], [-6.73, 3.88, 7.22], [-4.48, 5.18, 8.22], [-6.73, 3.88, 10.02], [-4.48, 5.18, 10.96], [-6.73, 6.47, 11.86], [-4.48, 5.18, 13.69], [-6.73, 6.47, 14.61], [-6.73, 3.88, 15.52], [-6.73, 6.47, 17.35], [-6.73, 3.88, 18.27], [-4.48, 5.18, 19.18], [-6.73, 3.88, 21.01], [-4.48, 5.18, 21.93], [-6.73, 6.47, 22.85], [-4.48, 5.18, 24.68], [-6.75, 6.47, 25.59], [-6.78, 3.86, 26.39], [-6.67, 6.23, 28.23], [-6.66, 3.75, 29.47], [-4.71, 5.31, 30.32], [-0.0, 2.59, 6.52], [-0.0, 7.77, 7.22], [-6.73, 1.3, 8.22], [-8.97, 7.77, 10.02], [-6.73, 1.29, 10.96], [-0.0, 2.59, 11.86], [-6.73, 1.29, 13.69], [-8.97, 2.59, 14.61], [0.0, 0.0, 15.52], [-8.97, 2.59, 17.35], [0.0, 0.0, 18.27], [-6.73, 1.29, 19.18], [0.0, 0.0, 21.01], [-6.73, 1.29, 21.93], [-8.97, 2.59, 22.85], [-6.73, 1.29, 24.68], [-0.0, 2.58, 25.63], [-0.02, 0.03, 26.59], [-0.15, 3.01, 28.45], [-8.97, 0.29, 29.31], [-6.62, 1.35, 28.54], [-2.24, 6.47, 6.52], [-2.24, 3.88, 7.22], [-8.97, 5.18, 8.22], [-2.24, 3.88, 10.02], [-8.97, 5.18, 10.96], [-2.24, 6.47, 11.86], [-0.0, 5.18, 13.69], [-2.24, 6.47, 14.61], [-2.24, 3.88, 15.52], [-2.24, 6.47, 17.35], [-2.24, 3.88, 18.27], [-0.0, 5.18, 19.18], [-2.24, 3.88, 21.01], [0.0, 5.18, 21.93], [-2.24, 6.47, 22.85], [0.0, 5.18, 24.68], [-2.23, 6.49, 25.65], [-2.19, 3.91, 26.36], [-2.17, 6.29, 28.51], [-2.27, 4.1, 29.91], [-8.52, 5.36, 30.26], [-7.92, 0.93, 44.68], [-6.42, 7.09, 44.38], [-7.92, 3.28, 44.15], [-6.42, 2.54, 43.93], [-7.92, 6.67, 43.66], [-6.42, 4.85, 43.5], [-6.43, 0.33, 42.37], [-7.92, 2.71, 42.01], [-7.92, 5.91, 41.18], [-6.42, 4.12, 40.91], [-7.92, 0.49, 40.65], [-6.42, 7.42, 40.15], [-7.92, 3.87, 39.96], [-6.42, 2.04, 39.7], [-6.42, 5.25, 38.81], [-7.92, 7.69, 38.4], [-7.92, 3.14, 37.51], [-6.42, 1.32, 37.26], [-7.92, 5.5, 37.03], [-6.42, 4.66, 36.53], [-7.91, 1.07, 36.32], [-6.42, 7.03, 36.06], [-6.41, 2.46, 35.16], [-7.91, 4.9, 34.76], [-7.88, 0.36, 33.87], [-6.43, 6.32, 33.56], [-7.9, 2.73, 33.4], [-6.41, 1.9, 32.83], [-7.95, 6.07, 32.7], [-6.45, 4.26, 32.36], [-6.43, 7.49, 31.48], [-7.95, 2.07, 31.16], [-1.94, 0.93, 44.68], [-0.45, 7.09, 44.38], [-1.94, 3.28, 44.15], [-0.44, 2.54, 43.93], [-1.94, 6.67, 43.66], [-0.44, 4.85, 43.5], [-0.45, 0.33, 42.37], [-1.94, 2.71, 42.01], [-1.94, 5.91, 41.18], [-0.44, 4.12, 40.91], [-1.94, 0.49, 40.65], [-0.44, 7.42, 40.15], [-1.94, 3.87, 39.96], [-0.44, 2.04, 39.7], [-0.44, 5.25, 38.81], [-1.94, 7.69, 38.4], [-1.94, 3.14, 37.51], [-0.44, 1.32, 37.26], [-1.94, 5.5, 37.03], [-0.44, 4.66, 36.55], [-1.94, 1.07, 36.32], [-0.44, 7.03, 36.08], [-0.43, 2.47, 35.19], [-1.95, 4.89, 34.8], [-1.95, 0.37, 33.92], [-0.44, 6.31, 33.7], [-1.94, 2.7, 33.44], [-0.42, 1.88, 32.94], [-1.95, 6.09, 32.83], [-0.51, 4.23, 32.52], [-0.5, 7.48, 31.73], [-1.82, 2.0, 31.24], [-4.93, 0.93, 44.68], [-3.44, 7.09, 44.38], [-4.93, 3.28, 44.15], [-3.43, 2.54, 43.93], [-4.93, 6.67, 43.66], [-3.43, 4.85, 43.5], [-3.44, 0.33, 42.37], [-4.93, 2.71, 42.01], [-4.93, 5.91, 41.18], [-3.43, 4.12, 40.91], [-4.93, 0.49, 40.65], [-3.43, 7.42, 40.15], [-4.93, 3.87, 39.96], [-3.43, 2.04, 39.7], [-3.43, 5.25, 38.81], [-4.93, 7.69, 38.4], [-4.93, 3.14, 37.51], [-3.43, 1.32, 37.26], [-4.93, 5.5, 37.03], [-3.44, 4.66, 36.55], [-4.93, 1.07, 36.31], [-3.44, 7.03, 36.07], [-3.45, 2.46, 35.17], [-4.94, 4.91, 34.75], [-4.94, 0.36, 33.84], [-3.45, 6.32, 33.66], [-4.93, 2.73, 33.35], [-3.43, 1.88, 32.86], [-4.92, 6.08, 32.67], [-3.38, 4.24, 32.48], [-3.38, 7.48, 31.61], [-4.89, 2.13, 31.06]], "relaxed_positions_A": [[-4.49, 2.59, 6.52], [-4.49, 7.77, 7.22], [-2.24, 1.3, 8.22], [-4.48, 7.77, 10.02], [-2.24, 1.29, 10.96], [-4.48, 2.59, 11.86], [-2.24, 1.29, 13.69], [-4.48, 2.59, 14.61], [-4.48, 0.0, 15.52], [-4.48, 2.59, 17.35], [-4.48, 0.0, 18.27], [-2.24, 1.29, 19.18], [-4.48, 0.0, 21.01], [-2.24, 1.29, 21.93], [-4.48, 2.59, 22.85], [-2.24, 1.29, 24.68], [-4.51, 2.56, 25.65], [-4.39, 7.79, 26.57], [-3.81, 2.94, 28.55], [-4.62, 7.85, 29.34], [-2.01, 0.56, 29.24], [-6.73, 6.47, 6.52], [-6.73, 3.88, 7.22], [-4.48, 5.18, 8.22], [-6.73, 3.88, 10.02], [-4.48, 5.18, 10.96], [-6.73, 6.47, 11.86], [-4.48, 5.18, 13.69], [-6.73, 6.47, 14.61], [-6.73, 3.88, 15.52], [-6.73, 6.47, 17.35], [-6.73, 3.88, 18.27], [-4.48, 5.18, 19.18], [-6.73, 3.88, 21.01], [-4.48, 5.18, 21.93], [-6.73, 6.47, 22.85], [-4.48, 5.18, 24.68], [-6.72, 6.49, 25.61], [-6.72, 3.9, 26.52], [-6.53, 6.26, 28.28], [-6.61, 3.75, 29.43], [-4.73, 5.26, 30.39], [-0.0, 2.59, 6.52], [-0.0, 7.77, 7.22], [-6.73, 1.3, 8.22], [-8.97, 7.77, 10.02], [-6.73, 1.29, 10.96], [0.0, 2.59, 11.86], [-6.73, 1.29, 13.69], [-8.97, 2.59, 14.61], [0.0, 0.0, 15.52], [-8.97, 2.59, 17.35], [0.0, 0.0, 18.27], [-6.73, 1.29, 19.18], [0.0, 0.0, 21.01], [-6.73, 1.29, 21.93], [-8.97, 2.59, 22.85], [-6.73, 1.29, 24.68], [0.04, 2.55, 25.66], [-0.03, -0.05, 26.71], [-0.41, 2.93, 28.52], [-8.4, 0.12, 29.41], [-6.54, 1.47, 28.3], [-2.24, 6.47, 6.52], [-2.24, 3.88, 7.22], [-8.97, 5.18, 8.22], [-2.24, 3.88, 10.02], [-8.97, 5.18, 10.96], [-2.24, 6.47, 11.86], [0.0, 5.18, 13.69], [-2.24, 6.47, 14.61], [-2.24, 3.88, 15.52], [-2.24, 6.47, 17.35], [-2.24, 3.88, 18.27], [0.0, 5.18, 19.18], [-2.24, 3.88, 21.01], [0.0, 5.18, 21.93], [-2.24, 6.47, 22.85], [0.0, 5.18, 24.68], [-2.22, 6.49, 25.58], [-2.22, 3.83, 26.23], [-2.72, 5.79, 28.22], [-2.07, 5.42, 30.82], [-8.42, 5.32, 30.35], [-8.05, 0.99, 44.8], [-6.55, 7.15, 44.49], [-8.04, 3.34, 44.27], [-6.55, 2.6, 44.05], [-8.05, 6.73, 43.78], [-6.55, 4.91, 43.62], [-6.55, 0.39, 42.49], [-8.05, 2.77, 42.12], [-8.04, 5.97, 41.3], [-6.55, 4.18, 41.03], [-8.04, 0.55, 40.77], [-6.55, 7.48, 40.27], [-8.05, 3.93, 40.08], [-6.55, 2.1, 39.82], [-6.55, 5.31, 38.93], [-8.04, 7.75, 38.52], [-8.04, 3.2, 37.63], [-6.55, 1.38, 37.37], [-8.04, 5.56, 37.15], [-6.55, 4.72, 36.64], [-8.04, 1.13, 36.43], [-6.55, 7.1, 36.16], [-6.55, 2.53, 35.27], [-8.03, 4.98, 34.88], [-8.03, 0.43, 33.95], [-6.55, 6.39, 33.68], [-8.04, 2.78, 33.5], [-6.55, 1.96, 32.95], [-8.05, 6.15, 32.8], [-6.56, 4.31, 32.49], [-6.54, 7.53, 31.54], [-8.06, 2.2, 31.21], [-2.07, 0.99, 44.8], [-0.57, 7.15, 44.49], [-2.06, 3.34, 44.27], [-0.57, 2.6, 44.05], [-2.07, 6.73, 43.78], [-0.57, 4.91, 43.62], [-0.57, 0.39, 42.49], [-2.07, 2.77, 42.12], [-2.06, 5.97, 41.3], [-0.57, 4.18, 41.03], [-2.07, 0.55, 40.77], [-0.57, 7.48, 40.27], [-2.07, 3.93, 40.08], [-0.57, 2.1, 39.82], [-0.57, 5.31, 38.93], [-2.06, 7.75, 38.52], [-2.06, 3.2, 37.63], [-0.57, 1.38, 37.37], [-2.06, 5.56, 37.15], [-0.56, 4.72, 36.65], [-2.06, 1.13, 36.43], [-0.56, 7.09, 36.18], [-0.56, 2.53, 35.29], [-2.06, 4.98, 34.9], [-2.07, 0.44, 34.0], [-0.55, 6.4, 33.78], [-2.07, 2.78, 33.55], [-0.57, 1.96, 32.99], [-2.07, 6.17, 32.93], [-0.58, 4.31, 32.64], [-0.62, 7.54, 31.73], [-2.08, 2.39, 31.28], [-5.06, 0.99, 44.8], [-3.56, 7.15, 44.49], [-5.05, 3.34, 44.27], [-3.56, 2.6, 44.05], [-5.06, 6.73, 43.78], [-3.56, 4.91, 43.62], [-3.56, 0.39, 42.49], [-5.06, 2.77, 42.12], [-5.05, 5.97, 41.3], [-3.56, 4.18, 41.03], [-5.06, 0.55, 40.77], [-3.56, 7.48, 40.27], [-5.06, 3.93, 40.08], [-3.56, 2.1, 39.82], [-3.56, 5.31, 38.93], [-5.05, 7.75, 38.52], [-5.05, 3.2, 37.63], [-3.56, 1.38, 37.37], [-5.05, 5.56, 37.15], [-3.56, 4.72, 36.65], [-5.06, 1.13, 36.43], [-3.56, 7.09, 36.18], [-3.57, 2.53, 35.29], [-5.07, 4.98, 34.88], [-5.07, 0.43, 33.95], [-3.57, 6.4, 33.78], [-5.07, 2.78, 33.5], [-3.56, 1.96, 32.99], [-5.05, 6.15, 32.8], [-3.56, 4.3, 32.65], [-3.51, 7.54, 31.71], [-5.05, 2.19, 31.22]], "largest_force_eV_per_A": 0.031}, "notes_on_the_results": {"warnings": ["The Fermi level has reached r²SCAN's own conduction band, whose carriers hold it back, so the barriers are less sure. The edges are read just behind the relaxed atoms.", "A negative barrier's size isn't reliable, since the edges were corrected after the charge had settled, and the k-mesh misses the band's extremum. It means that there is little or no barrier, and that the other is about the gap.", "The joined cell has rearranged, moving an atom of Ge in Mg₂Ge by 2.2 Å, and another search could end elsewhere."]}, "run_times": ["structure search with the learned potential PET-MAD and D3 (180 atoms): 533 s on 16 vCPUs (AMD EPYC).", "r²SCAN+rVV10 potentials and edges of a bulk crystal in our DFT code (3 atoms): 4 s on 16 vCPUs (AMD EPYC).", "HSE06 band edges of a bulk crystal in our DFT code (3 atoms): 9 s on 16 vCPUs (AMD EPYC).", "r²SCAN+rVV10 relaxation of a slab in our DFT code, 6 runs (84 to 180 atoms): 41 to 984 s each on 16 vCPUs (Intel Xeon).", "r²SCAN+rVV10 single point of a slab in our DFT code, 6 runs (84 to 180 atoms): 70 to 556 s each on 16 vCPUs (AMD EPYC, Intel Xeon).", "r²SCAN+rVV10 relaxation of a slab in our DFT code (96 atoms): 243 s on 16 vCPUs (Intel Xeon).", "r²SCAN+rVV10 single point of a slab in our DFT code (96 atoms): 657 s on 16 vCPUs (Intel Xeon)."]}